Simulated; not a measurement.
{"formula": "Sc3Mn2Ga9", "space_group": "Immm", "property": "magnetic ground state among collinear orders", "method": {"name": "r²SCAN", "program": "dft", "known_error": "On metals of V to Ni other than oxides and halides in our tests, it told rightly whether a magnet has a net moment or is an antiferromagnet in 82 of 96, made strong magnets' net moments 14% too large on average, and gave moments to 13 of 22 that have no magnetic order. Its competing phases and elements may have used any of our builds. Put on one zero, their energies agreed within 0.13 meV per atom in nine of ten, but about one magnetic run in fifty ended in another state."}, "notes": ["The moments are spins alone, and a site's is that within a sphere whose radius is about 0.4 of its atom's shortest bond.", "A label such as Sc1 counts that element's sites, in the structure's order.", "Plain r²SCAN's moments in the antiferromagnetic metals that we tested were about right where the measured ones are large, but 1 to 2 μB too high where those are about 2 μB or less. Plain r²SCAN also gives moments, small or large, to many metals that have no magnetic order."], "caution": "Some of these results are doubtful; see the notes after them.", "structure": {"cell": {"a": 4.086, "b": 9.27, "c": 12.279}, "sites": [["Sc", "2a", 0, 0, 0], ["Sc", "4i", 0, 0, 0.2965], ["Mn", "4h", 0, 0.1713, 0.5], ["Ga", "2d", 0.5, 0, 0.5], ["Ga", "8l", 0, 0.2876, 0.1382], ["Ga", "8l", 0, 0.3666, 0.3489]], "relaxed_in": "r²SCAN", "starting_structure": "a guess, made by putting other elements into a known structure and scaling its cell"}, "values": {"magnetic_order": "antiferromagnetic", "kind_of_order_is_decided_in_this_method": true, "net_moment_μB_per_formula_unit": 0.0, "site_moments_μB": {"Sc1": [0.18, -0.18], "Sc2": [0.06, -0.06], "Mn": [3.28, -3.28], "Ga1": [0.07, -0.07]}, "list_of_orders": [{"order": "the ground state's order (spins opposed in none of the Mn–Mn pairs at 3.21 Å, none at 4.09 Å, none at 6.09 Å and all at 6.61 Å)", "energy_meV_per_magnetic_atom": -27}, {"order": "parallel spins", "energy_meV_per_magnetic_atom": 0}, {"order": "spins opposed in none of the Mn–Mn pairs at 3.21 Å, none at 4.09 Å, all at 6.09 Å and half at 6.61 Å", "energy_meV_per_magnetic_atom": 41}, {"order": "spins opposed in all of the Mn–Mn pairs at 3.21 Å, all at 4.09 Å, all at 6.09 Å and half at 6.61 Å", "energy_meV_per_magnetic_atom": 91}]}, "ground_state": {"method": "r²SCAN", "program": "dft", "energy_above_hull_meV_per_atom": 13}, "notes_on_the_results": {"notes": ["By their coarse meshes of k-points, the list's energies can be several meV off.", "Spins are parallel out to 6.09 Å, and opposed in all of the Mn–Mn pairs at 6.63 Å and in none at 7.34 Å. The spins form alternating (001) layers, 6.1 Å apart.", "This is the lowest state found from ten collinear starts. The list's distances and energies, per Mn, are from rougher runs with fewer k-points, on the structure relaxed from parallel spins. With the two compared states relaxed and with the full k-points, this state lies 31 meV per Mn below parallel spins. The list leaves out further states, from +94 up."]}}